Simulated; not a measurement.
{"formula": "FrMgAuS2", "space_group": "Cmme", "property": "band gap", "method": {"name": "HSE06, without phonons or spin–orbit coupling, but for the values that name the coupling", "program": "dft", "known_error": "In our tests on 150 semiconductors to which it gave 1 to 4 eV, HSE06 missed the measured gap by 0.3 eV on average, and was up to about 1 eV too narrow in ionic ones."}, "notes": ["The change that spin–orbit coupling makes to the gap is from HSE06 made self-consistent with it.", "In our tests on 16 gaps under 4 eV, HSE06 with the coupling was 0.2 eV narrower than measured on average, and it can be 1 eV narrower in an ionic crystal.", "Coordinates of k are in the reciprocal axes of the conventional cell.", "The remaining notes are on the crystal's structure and ground state.", "Nearly all the compounds of Fr from which the hull is built are copies of like elements' compounds, so a missing competing phase is likelier than usual."], "structure": {"cell": {"a": 6.351, "b": 14.145, "c": 6.057}, "sites": [["Fr", "4g", 0, 0.25, 0.2786], ["Mg", "4a", 0.25, 0, 0], ["Au", "4d", 0, 0, 0.5], ["S", "8m", 0, 0.1032, 0.7999]], "relaxed_in": "r²SCAN+rVV10", "starting_structure": "a guess, made by putting other elements into a structure that a learned potential had relaxed, and scaling its cell"}, "values": {"band_gap_eV": 2.92, "gap_type": "direct", "valence_top_at": "zone-boundary point k = (0, 1, 0)", "conduction_bottom_at": "zone-boundary point k = (0, 1, 0)", "least_direct_gap_eV": 2.92, "band_gap_with_spin_orbit_eV": 2.73, "least_direct_gap_with_spin_orbit_eV": 2.73}, "ground_state": {"method": "r²SCAN+rVV10", "program": "dft", "energy_above_hull_meV_per_atom": 0, "band_gap_eV": 2.4, "band_gap_with_spin_orbit_eV": 2.2, "magnetic_order": "none"}, "run_times": {"this_property": ["HSE06 single point with band energies, 2 runs (10 atoms): 7 s (3×3×3 k-mesh, bands at 1 k-point) and 17 s (36 k-points, bands at 3 k-points) on 16 vCPUs.", "HSE06+SOC single point with band energies (10 atoms, 3×3×3 k-mesh, bands at 1 k-point): 6.7 min on 32 vCPUs (Intel Xeon).", "Together these used 3.7 vCPU-hours."]}}